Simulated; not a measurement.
{"formula": "InAlF4", "space_group": "I4/mcm", "property": "band gap", "method": {"name": "HSE06, without phonons or spin–orbit coupling, but for the values that name the coupling", "program": "dft", "known_error": "In our tests on 31 oxides and halides of Zn, Cd, Ga, In, Ge, Sn or Sb, HSE06's gap was nearly always narrower than the measured one, by 0.55 eV on average."}, "notes": ["Coordinates of k are in the reciprocal axes of the conventional cell."], "caution": "The crystal's structure or ground state is in some doubt; see the notes after the results.", "structure": {"cell": {"a": 5.072, "c": 12.762}, "sites": [["In", "4b", 0, 0.5, 0.25], ["Al", "4c", 0, 0, 0], ["F", "8f", 0, 0, 0.1392], ["F", "8h", 0.2031, 0.7031, 0]], "relaxed_in": "r²SCAN", "starting_structure": "a guess, made by putting other elements into another crystal's structure, and relaxing or resizing it with learned potentials"}, "values": {"band_gap_eV": 3.73, "gap_type": "indirect", "valence_top_at": "zone-boundary point k = (0, 0, 1)", "conduction_bottom_at": "zone-boundary point k = (0.5, 0.5, 0)", "least_direct_gap_eV": 4.05, "least_direct_gap_at": "zone-boundary point k = (0.5, 0.5, 0)", "band_gap_with_spin_orbit_eV": 3.7}, "ground_state": {"method": "r²SCAN", "program": "dft", "energy_above_hull_meV_per_atom": 39, "band_gap_eV": 3.33, "magnetic_order": "none"}, "notes_on_the_results": {"notes": ["The gap with spin–orbit coupling is HSE06's, less the 0.03 eV that the coupling takes from the gap in r²SCAN on this structure.", "The remaining notes are on the crystal's structure and ground state.", "Another structure of this formula, one built by analogy with a form of TlAlF₄, in space group Imma, lies 17 meV per atom below the crystal."]}, "run_times": {"this_property": ["HSE06 single point with band energies (12 atoms, 32 k-points, bands at 1 k-point): 8 s on 16 vCPUs (AMD EPYC).", "r²SCAN+SOC single point with band energies (12 atoms, 75 k-points, with a search for the band edges over many further k-points): 7 s on 16 vCPUs (AMD EPYC).", "Together these used 4.0 vCPU-minutes.", "Of these, the runs added for a study of the band edges with spin–orbit coupling (methods run: r²SCAN+SOC) used 1.9 vCPU-minutes.", "A calculation may also rest on runs that weren't added for it."]}}